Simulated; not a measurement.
{"material": "P4₂/mcm AgTaF₆(001) on I4/mmm Sr₄As₂O(001)", "family": "junctions of semiconductors and insulators", "design": {"substrate": "Sr4As2O", "film": "AgTaF6", "fit": 1}, "method": "One abrupt interface between two stoichiometric slabs in vacuum, at 0 K, with the film strained to the substrate. Indices are on the axes of each space group's standard setting. Each crystal was relaxed beforehand in r²SCAN+rVV10 in VASP. The learned potential PET-MAD ranked its faces and endings, and with D3 chose the arrangement, and but for magnetic metals and some other magnets set the film's thinning and inner displacements and each slab's far face, which DFT holds as they are. r²SCAN+rVV10 in our DFT code (PAW, 480 eV, dipole correction) relaxed up to 6 Å on each side of the interface, and the same atoms of each slab alone, for up to three pairs of endings. The values are those of the pair with the highest work of separation less the cost of its two cuts, which is the potential's less what the bare slabs gain in DFT. Band edges are those of the unstrained bulk crystals in HSE06, plus any spin–orbit shift from r²SCAN in VASP, lined up by the atoms' potentials in each slab's middle, and followed to the interface along any field there.", "check_against_measurements": {"summary": "The valence offsets were compared with published measurements on 103 pairs, whatever face was measured, and the conduction offsets on 40, many of them derived from measured gaps. They were 0.91 and 0.93 eV off (root mean square). Half of the valence offsets were within 0.38 eV, but 19 missed by over 1 eV, and the worst by 3.9 eV. Sorted afterwards, those with a face that is said to be made neutral by a partly filled plane, or with a warning of a field, did no better than predicting no change, and those with a gap of over 6 eV were about 1.2 eV off. The work and the dipole are unchecked. About a fifth of the library was added after this comparison: most of its magnets, ordered alloys and semimetals, every crystal of over 24 atoms, and those with Pr, Nd or a noble gas.", "properties": {"valence offset": {"bar": "missed, with a mean error in a change of 0.92 eV, against a bar of 0.35 and 1.76 for predicting no change", "least_change_taken_as_resolved": "0.95 eV"}, "conduction offset": {"bar": "missed, with a mean error in a change of 0.70 eV, against a bar of 0.35 and 1.42 for predicting no change", "least_change_taken_as_resolved": "0.95 eV"}}}, "known_limit": "Our DFT code often warns that a k-mesh, which is shifted off Γ, lacks the crystal's symmetry. For 107 bulk crystals with that warning, the HSE06 gaps were within 0.1 eV of VASP's. Its effect on the slabs is untested.", "warnings": ["Nothing tests how far the two crystals would react in time, or whether this interface could be grown. Other faces, endings or oxygen contents can give very different values."], "caution": "Some of these results are doubtful; see the notes after them.", "substrate": {"formula": "Sr4As2O", "space_group": "I4/mmm", "lattice_lengths_A": [4.839, 4.839, 16.302], "face": "(001)", "cells_in_the_ending": 1, "outer_planes_before_relaxing": "Sr, As at 0.6 Å, Sr₂O at 2.8 Å", "on_the_relaxed_bare_face": "each element's outermost atom lies at a depth of 0.0 Å for Sr, 0.5 Å for As and 2.6 Å for O", "hse06_gap_eV": 1.75, "r2scan_rvv10_gap_without_spin_orbit_coupling_eV": 1.52, "spin_orbit_coupling_included": true, "bare_ionisation_energy_eV": 3.72, "bare_electron_affinity_eV": 1.98}, "film": {"formula": "AgTaF6", "space_group": "P4_2/mcm", "lattice_lengths_A": [4.951, 4.951, 9.277], "face": "(001)", "cells_in_the_ending": 2, "outer_planes_before_relaxing": "Ag, F₄ at 1.0 Å, Ta₂F₄ at 2.3 Å", "on_the_relaxed_bare_face": "each element's outermost atom lies at a depth of 0.0 Å for F, 0.2 Å for Ag and 1.5 Å for Ta", "note": "The lattice lengths are the unstrained crystal's, and the bare levels the strained film's.", "hse06_gap_eV": 5.2, "r2scan_rvv10_gap_without_spin_orbit_coupling_eV": 3.81, "spin_orbit_coupling_included": true, "bare_ionisation_energy_eV": 8.19, "bare_electron_affinity_eV": 2.99}, "fit": "2 cells of AgTaF₆(001) on 2 of Sr₄As₂O(001), with [100] along [010], in 46.8 Å² and 106 atoms; the film is strained by −2.3% and −2.3% in the plane and +3.2% along its normal", "values": {"valence_offset_eV": -4.3, "conduction_offset_eV": -0.85, "work_of_separation_J_per_m2": 1.18, "shortest_distance_across_A": 2.4, "interface_dipole_eV": 0.17, "alignment": "staggered (type II), with the lower conduction edge in AgTaF₆ and the higher valence edge in Sr₄As₂O"}, "standard_errors": {}, "definitions": {"valence_offset_eV": "The film's valence edge less the substrate's.", "conduction_offset_eV": "The film's conduction edge less the substrate's.", "work_of_separation_J_per_m2": "The energy to part the interface into two relaxed slabs, with the film still strained.", "shortest_distance_across_A": "The shortest distance between an atom of the substrate and one of the film.", "interface_dipole_eV": "How far joining raises the film's levels against the substrate's, from where a common vacuum level puts them."}, "search": ["the learned potential PET-MAD, with D3's dispersion, relaxed 32 placings, and has a work of separation of 1.42 J/m² for this one", "Sr₄As₂O ends, before relaxing and in one cell of its face, in Sr, As at 0.6 Å, Sr₂O at 2.8 Å", "AgTaF₆(001) is made neutral by a partly filled outer plane, and ends, before relaxing and in 2 cells of its face, in Ag, F₄ at 1.0 Å, Ta₂F₄ at 2.3 Å"], "other_endings": [], "bonding": "shortest distance across 2.40 Å (Ag–As, the film's atom first); contacts within 1.17 times their covalent radii and 0.7 Å of both atoms' shortest: Ag–As 2.1 per nm² at 2.40 Å, F–Sr 8.5 per nm² at 2.62–2.87 Å", "structure": {"cell_A": [[4.839, 0.0, 0.0], [0.0, 9.678, 0.0], [0.0, 0.0, 56.0]], "symbols": "Sr As Sr Sr O As Sr Sr As Sr Sr O As Sr Sr As Sr Sr O As Sr Sr As Sr Sr O As Sr Sr As Sr Sr O As Sr Sr As Sr Sr O As Sr Ag F F F F Ta F F Ta F F F F F F Ag Ag F F F F Ta F F Ta F F F F F F Ag Ag F F F F Ta F F Ta F F F F F F Ag Ag F F F F Ta F F Ta F F F F F F Ag", "substrate_atoms": 42, "positions_from_the_learned_potential_A": [[0.0, 0.01, 7.04], [2.42, 2.41, 7.57], [2.42, 9.68, 9.77], [4.84, 2.42, 9.77], [4.84, 9.68, 9.64], [2.42, 2.42, 12.03], [4.84, 4.84, 12.64], [2.42, 2.42, 15.14], [0.0, 0.0, 15.75], [0.0, 2.42, 17.97], [2.42, 0.0, 17.97], [2.42, 2.42, 17.97], [0.0, 0.0, 20.18], [2.42, 2.42, 20.79], [0.0, 0.0, 23.29], [2.42, 2.42, 23.9], [2.42, 9.64, 26.11], [0.01, 2.42, 26.14], [0.0, 0.0, 25.85], [2.49, 2.34, 28.25], [4.73, 5.23, 29.33], [0.0, 4.85, 7.04], [2.42, 7.25, 7.57], [2.42, 4.84, 9.77], [4.84, 7.26, 9.77], [4.84, 4.84, 9.64], [2.42, 7.26, 12.03], [4.84, 9.68, 12.64], [2.42, 7.26, 15.14], [0.0, 4.84, 15.75], [0.0, 7.26, 17.97], [2.42, 4.84, 17.97], [2.42, 7.26, 17.97], [0.0, 4.84, 20.18], [2.42, 7.26, 20.79], [0.0, 4.84, 23.29], [2.42, 7.26, 23.9], [2.41, 4.86, 26.14], [4.84, 7.26, 26.07], [4.84, 4.84, 25.86], [2.4, 7.27, 28.32], [0.0, 9.52, 29.28], [2.06, 7.73, 48.72], [0.19, 8.93, 48.96], [2.85, 0.58, 48.53], [0.73, 4.51, 48.83], [3.49, 6.04, 48.68], [4.39, 0.33, 47.47], [3.56, 8.37, 46.83], [0.46, 1.83, 48.09], [4.46, 4.96, 47.4], [3.2, 3.57, 47.53], [0.82, 6.45, 47.02], [3.72, 1.23, 45.94], [1.08, 9.41, 46.47], [3.39, 5.71, 45.99], [0.62, 3.91, 46.17], [2.05, 7.59, 45.02], [2.17, 2.73, 44.95], [3.91, 8.76, 43.95], [0.99, 0.91, 43.96], [3.91, 3.92, 43.95], [0.99, 5.75, 43.96], [0.03, 0.0, 42.59], [1.38, 8.34, 42.58], [3.51, 1.34, 42.59], [0.03, 4.84, 42.59], [1.38, 3.5, 42.58], [3.51, 6.18, 42.59], [0.98, 0.93, 41.22], [3.91, 8.76, 41.22], [0.98, 5.77, 41.22], [3.91, 3.93, 41.22], [2.45, 7.27, 40.19], [2.45, 2.43, 40.19], [0.98, 8.76, 39.16], [3.9, 0.92, 39.17], [0.98, 3.92, 39.16], [3.9, 5.76, 39.17], [0.02, 0.0, 37.8], [3.51, 8.34, 37.8], [1.38, 1.34, 37.8], [0.02, 4.84, 37.8], [3.51, 3.5, 37.8], [1.38, 6.18, 37.8], [3.99, 0.97, 36.39], [0.89, 8.74, 36.36], [3.99, 5.76, 36.35], [0.89, 3.85, 36.41], [2.52, 7.33, 35.57], [2.43, 2.4, 35.61], [3.53, 9.18, 34.18], [1.04, 1.05, 34.09], [3.93, 3.74, 34.13], [1.37, 5.43, 34.33], [0.05, 9.59, 32.95], [1.1, 8.11, 33.47], [3.88, 1.4, 32.31], [0.1, 4.92, 33.06], [1.25, 3.43, 32.59], [3.79, 6.36, 33.44], [1.29, 0.3, 31.48], [4.07, 8.57, 31.53], [0.95, 5.87, 31.6], [3.8, 4.41, 31.54], [2.07, 2.68, 30.57]], "relaxed_positions_A": [[0.0, 0.01, 7.04], [2.42, 2.41, 7.57], [2.42, 9.68, 9.77], [4.84, 2.42, 9.77], [4.84, 9.68, 9.64], [2.42, 2.42, 12.03], [4.84, 4.84, 12.64], [2.42, 2.42, 15.14], [0.0, 0.0, 15.75], [0.0, 2.42, 17.97], [2.42, 0.0, 17.97], [2.42, 2.42, 17.97], [0.0, 0.0, 20.18], [2.42, 2.42, 20.79], [0.0, 0.0, 23.29], [2.42, 2.42, 23.9], [2.42, 9.63, 26.12], [0.01, 2.42, 26.12], [0.0, -0.0, 26.13], [2.46, 2.39, 28.22], [4.8, 5.06, 29.08], [0.0, 4.85, 7.04], [2.42, 7.25, 7.57], [2.42, 4.84, 9.77], [4.84, 7.26, 9.77], [4.84, 4.84, 9.64], [2.42, 7.26, 12.03], [4.84, 9.68, 12.64], [2.42, 7.26, 15.14], [0.0, 4.84, 15.75], [0.0, 7.26, 17.97], [2.42, 4.84, 17.97], [2.42, 7.26, 17.97], [0.0, 4.84, 20.18], [2.42, 7.26, 20.79], [0.0, 4.84, 23.29], [2.42, 7.26, 23.9], [2.42, 4.87, 26.11], [4.84, 7.25, 26.08], [4.84, 4.84, 26.05], [2.41, 7.24, 28.31], [0.03, 9.5, 29.04], [2.01, 7.69, 48.62], [0.14, 8.89, 48.86], [2.8, 0.54, 48.43], [0.68, 4.47, 48.74], [3.44, 6.0, 48.58], [4.35, 0.29, 47.37], [3.51, 8.33, 46.73], [0.42, 1.79, 47.99], [4.41, 4.92, 47.3], [3.15, 3.53, 47.43], [0.77, 6.41, 46.93], [3.67, 1.19, 45.84], [1.03, 9.36, 46.38], [3.34, 5.67, 45.89], [0.57, 3.87, 46.07], [2.0, 7.55, 44.92], [2.12, 2.69, 44.85], [3.86, 8.72, 43.85], [0.94, 0.87, 43.86], [3.86, 3.88, 43.85], [0.94, 5.71, 43.86], [-0.02, -0.04, 42.49], [1.33, 8.3, 42.49], [3.46, 1.3, 42.49], [-0.02, 4.8, 42.49], [1.33, 3.46, 42.49], [3.46, 6.14, 42.49], [0.93, 0.89, 41.13], [3.86, 8.72, 41.12], [0.93, 5.73, 41.13], [3.86, 3.88, 41.12], [2.4, 7.23, 40.09], [2.4, 2.39, 40.09], [0.93, 8.72, 39.06], [3.86, 0.88, 39.07], [0.93, 3.88, 39.06], [3.86, 5.72, 39.07], [-0.03, -0.04, 37.7], [3.46, 8.3, 37.7], [1.33, 1.3, 37.7], [-0.03, 4.8, 37.7], [3.46, 3.46, 37.7], [1.33, 6.14, 37.7], [3.87, 0.96, 36.38], [0.83, 8.68, 36.3], [3.92, 5.73, 36.3], [0.9, 3.78, 36.39], [2.53, 7.36, 35.36], [2.45, 2.45, 35.24], [3.47, 9.16, 34.11], [0.97, 0.99, 34.14], [3.99, 3.81, 34.12], [1.35, 5.49, 34.35], [-0.01, 9.63, 32.87], [1.0, 8.13, 33.4], [3.82, 1.53, 32.47], [0.18, 4.94, 32.97], [1.35, 3.42, 32.72], [3.82, 6.34, 33.34], [1.25, 0.38, 31.48], [3.97, 8.72, 31.42], [1.1, 5.86, 31.59], [3.95, 4.36, 31.46], [2.14, 2.68, 30.59]], "largest_force_eV_per_A": 0.025}, "notes_on_the_results": {"warnings": ["AgTaF₆'s bare levels, and so the dipole, are those of its partly filled plane, and may be far from a real surface's. So may the line-up, where the crystals hardly bond.", "Alone, the slab of AgTaF₆ has rearranged, moving an atom of F by 1.3 Å. Its bare levels are that slab's, and the work is measured against it.", "In the joined cell, through much of the slab of AgTaF₆, some distances between neighbours have changed by about 0.4 Å beyond any strain, so it may no longer have the structure that is named."]}, "run_times": ["structure search with the learned potential PET-MAD and D3 (106 atoms): 316 s on 16 vCPUs (Intel Xeon).", "r²SCAN+rVV10 potentials and edges of a bulk crystal in our DFT code, 2 runs (7 to 16 atoms): 7 to 9 s each on 16 vCPUs (AMD EPYC, Intel Xeon).", "HSE06 band edges of a bulk crystal in our DFT code, 2 runs (7 to 16 atoms): 8 to 9 s each on 16 vCPUs (AMD EPYC).", "r²SCAN+rVV10 relaxation of a slab in our DFT code, 3 runs (42 to 106 atoms): 67 to 1,047 s each on 16 vCPUs (Intel Xeon).", "r²SCAN+rVV10 single point of a slab in our DFT code, 3 runs (42 to 106 atoms): 35 to 222 s each on 16 vCPUs (Intel Xeon)."]}